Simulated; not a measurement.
{"material": "Pmmn Ag₃Sn(001) on P4₂/mnm ZnF₂(100)", "family": "metals on semiconductors and insulators", "design": {"substrate": "ZnF2", "film": "Ag3Sn", "fit": 1}, "method": "One abrupt interface between two stoichiometric slabs in vacuum, at 0 K, with the film strained to the substrate. Indices are on the axes of each space group's standard setting. Each crystal was relaxed beforehand in r²SCAN+rVV10 in VASP. The learned potential PET-MAD ranked its faces and endings, and with D3 chose the arrangement, and but for magnetic metals and some other magnets set the film's thinning and inner displacements and each slab's far face, which DFT holds as they are. r²SCAN+rVV10 in our DFT code (PAW, 480 eV, dipole correction) relaxed up to 6 Å on each side of the interface, and the same atoms of each slab alone, for up to three pairs of endings. The values are those of the pair with the highest work of separation less the cost of its two cuts, which is the potential's less what the bare slabs gain in DFT. Band edges are those of the unstrained bulk crystals in HSE06, plus any spin–orbit shift from r²SCAN in VASP, lined up by the atoms' potentials in each slab's middle, and followed to the interface along any field there.", "check_against_measurements": {"summary": "The barriers were compared with published measurements on 249 pairs, whatever face was measured and with a pair's two barriers related by its measured gap, and were 0.45 eV off for electrons and 0.53 for holes (root mean square), with the largest misses on wide gaps. Their differences between two substrates under one metal beat predicting none, though for electrons only narrowly without the gaps of over 5 eV, but those between two metals on one substrate didn't: they were 0.44 eV off against 0.38, though 70% of those measured at 0.2 eV or more had the right sign. The works were compared with those of 62 pairs, mostly from liquid drops on ceramics or glass and then raised by 28% (the median by which the solid metals' calculated surface energies exceed their liquids' measured surface tensions), and were 0.76 J/m² too high on average, most of all on nitrides, SiC and diamond, and their differences were worse than predicting none (1.04 against 0.54 J/m²). The dipole is unchecked. Where two metals' barriers were calculated to differ by 0.65 eV or more, the measured difference was typically a third of that, so a ranking of metals is the calculation's, and may not hold in real contacts. The 25 electron barriers that were calculated at 0.6 eV or less, with 1.5 eV or more for holes, were 0.5 eV too low on average. About a fifth of the library was added after this comparison: most of its magnets, ordered alloys and semimetals, every crystal of over 24 atoms, and those with Pr, Nd or a noble gas. Eleven electron barriers with those metals, seven of them Cr's, were then 0.77 eV off, or 0.43 without Cr on BN, which was 2.2 eV too low. Three more were stopped unfinished.", "properties": {"electron barrier": {"bar": "missed, with an error in a change of substrate of 0.63 eV, against a bar of 0.40 and 1.31 for predicting no change", "least_change_taken_as_resolved": "0.65 eV"}, "hole barrier": {"bar": "missed, with an error in a change of substrate of 0.80 eV, against a bar of 0.40 and 1.71 for predicting no change", "least_change_taken_as_resolved": "0.8 eV"}}, "failed": {"a barrier's change between two metals on one substrate": "an error of 0.44 eV, against a bar of 0.40 and 0.38 for predicting no change", "work of separation": "an error in a change of 1.04 J/m², against a bar of 0.45 and 0.54 for predicting no change"}}, "known_limit": "Against measurements of liquid metals on crystals with a gap, this method's works of separation did worse than predicting no change. They are those of ideal, clean faces, and can be many times the measured ones, above all on diamond, SiC and nitrides.", "warnings": ["Nothing tests how far the two crystals would react in time, or whether this interface could be grown. Other faces, endings or oxygen contents can give very different values."], "caution": "Some of these results are doubtful; see the notes after them.", "substrate": {"formula": "ZnF2", "space_group": "P4_2/mnm", "lattice_lengths_A": [4.683, 4.683, 3.132], "face": "(100)", "cells_in_the_ending": 1, "outer_planes_before_relaxing": "F, Zn at 0.9 Å, F at 1.8 Å, F at 2.3 Å", "on_the_relaxed_bare_face": "each element's outermost atom lies at a depth of 0.0 Å for F and 1.0 Å for Zn", "hse06_gap_eV": 6.15, "r2scan_rvv10_gap_without_spin_orbit_coupling_eV": 4.2, "spin_orbit_coupling_included": true, "bare_ionisation_energy_eV": 10.43, "bare_electron_affinity_eV": 4.28}, "film": {"formula": "Ag3Sn", "space_group": "Pmmn", "lattice_lengths_A": [4.764, 6.022, 5.165], "face": "(001)", "cells_in_the_ending": 1, "outer_planes_before_relaxing": "AgSn, Ag₂ at 0.9 Å, Ag₂ at 2.6 Å", "on_the_relaxed_bare_face": "each element's outermost atom lies at a depth of 0.0 Å for Sn and 0.3 Å for Ag", "note": "The lattice lengths are the unstrained crystal's, and the bare levels the strained film's.", "bare_work_function_eV": 4.38}, "fit": "1 cell of Ag₃Sn(001) on 2 of ZnF₂(100), with [100] along [010], in 29.3 Å² and 72 atoms; the film is strained by +4.0% and −1.7% in the plane and −1.5% along its normal", "values": {"electron_barrier_eV": 0.42, "hole_barrier_eV": 5.73, "work_of_separation_J_per_m2": 0.34, "shortest_distance_across_A": 2.57, "interface_dipole_eV": -0.32}, "standard_errors": {"electron_barrier_eV": 0.2, "hole_barrier_eV": 0.2, "interface_dipole_eV": 0.2}, "definitions": {"electron_barrier_eV": "The substrate's conduction edge less the Fermi level.", "hole_barrier_eV": "The Fermi level less the substrate's valence edge.", "work_of_separation_J_per_m2": "The energy to part the interface into two relaxed slabs, with the film still strained.", "shortest_distance_across_A": "The shortest distance between an atom of the substrate and one of the film.", "interface_dipole_eV": "How far joining raises the film's levels against the substrate's, from where a common vacuum level puts them.", "standard_errors": "Rough allowances for tied endings, a field in a slab, charge in r²SCAN's bands or a semimetal's gap on the k-mesh. They aren't statistical, and leave out the method's own error."}, "search": ["the learned potential PET-MAD, with D3's dispersion, relaxed 32 placings, and has a work of separation of 0.59 J/m² for this one", "ZnF₂ ends, before relaxing and in one cell of its face, in F, Zn at 0.9 Å, F at 1.8 Å, F at 2.3 Å", "Ag₃Sn ends, before relaxing and in one cell of its face, in AgSn, Ag₂ at 0.9 Å, Ag₂ at 2.6 Å"], "other_endings": [], "bonding": "shortest distance across 2.57 Å (Ag–F, the film's atom first); contacts within 1.17 times their covalent radii and 0.7 Å of both atoms' shortest: none", "structure": {"cell_A": [[0.0, 4.683, 0.0], [-6.264, 0.0, 0.0], [0.0, 0.0, 48.0]], "symbols": "F Zn F F Zn F F Zn F F Zn F F Zn F F Zn F F Zn F F Zn F F Zn F F Zn F F Zn F F Zn F F Zn F F Zn F F Zn F F Zn F Sn Ag Ag Ag Ag Ag Ag Sn Sn Ag Ag Ag Ag Ag Ag Sn Sn Ag Ag Ag Ag Ag Ag Sn", "substrate_atoms": 48, "positions_from_the_learned_potential_A": [[-3.14, 1.72, 6.83], [-1.57, 2.31, 7.8], [-3.13, 3.37, 8.68], [-1.56, 0.97, 9.29], [-3.13, 0.01, 10.18], [-1.56, 3.75, 11.08], [-3.13, 1.41, 11.61], [-1.57, 2.34, 12.52], [-3.13, 3.26, 13.44], [-1.57, 0.92, 13.94], [-3.13, 0.0, 14.86], [-1.57, 3.76, 15.79], [-3.13, 1.42, 16.28], [-1.57, 2.34, 17.2], [-3.13, 3.26, 18.13], [-1.57, 0.92, 18.62], [-3.13, 0.0, 19.55], [-1.57, 3.77, 20.51], [-3.13, 1.37, 21.06], [-1.57, 2.35, 21.88], [-3.14, 3.28, 22.84], [-1.56, 1.05, 23.47], [-3.14, 4.68, 24.2], [-1.57, 3.96, 25.2], [-0.0, 1.72, 6.83], [-4.7, 2.31, 7.8], [-0.0, 3.37, 8.68], [-4.7, 0.97, 9.29], [-6.26, 0.01, 10.18], [-4.7, 3.75, 11.08], [-0.0, 1.41, 11.61], [-4.7, 2.34, 12.52], [0.0, 3.26, 13.44], [-4.7, 0.92, 13.94], [0.0, 0.0, 14.86], [-4.7, 3.76, 15.79], [0.0, 1.42, 16.28], [-4.7, 2.34, 17.2], [0.0, 3.26, 18.13], [-4.7, 0.92, 18.62], [0.0, 0.0, 19.55], [-4.7, 3.78, 20.51], [-0.01, 1.36, 21.06], [-4.7, 2.34, 21.86], [-6.26, 3.28, 22.84], [-4.7, 1.05, 23.43], [-6.25, 4.68, 24.21], [-4.7, 4.08, 25.28], [-4.72, 1.36, 41.17], [-1.58, 1.35, 40.91], [-3.2, 3.69, 40.34], [-6.23, 3.7, 40.34], [-3.2, 1.35, 38.57], [-6.23, 1.35, 38.57], [-4.72, 3.69, 37.81], [-1.58, 3.69, 37.81], [-4.72, 1.35, 36.02], [-1.58, 1.35, 36.02], [-3.15, 3.69, 35.22], [-0.02, 3.69, 35.21], [-3.15, 1.35, 33.52], [-0.02, 1.35, 33.52], [-4.72, 3.69, 32.71], [-1.58, 3.69, 32.71], [-4.71, 1.35, 30.9], [-1.58, 1.35, 30.94], [-3.13, 3.69, 30.21], [-0.03, 3.69, 30.21], [-3.1, 1.34, 28.39], [-0.06, 1.34, 28.39], [-4.71, 3.68, 27.81], [-1.58, 3.68, 27.65]], "relaxed_positions_A": [[-3.14, 1.72, 6.83], [-1.57, 2.31, 7.8], [-3.13, 3.37, 8.68], [-1.56, 0.97, 9.29], [-3.13, 0.01, 10.18], [-1.56, 3.75, 11.08], [-3.13, 1.41, 11.61], [-1.57, 2.34, 12.52], [-3.13, 3.26, 13.44], [-1.57, 0.92, 13.94], [-3.13, 0.0, 14.86], [-1.57, 3.76, 15.79], [-3.13, 1.42, 16.28], [-1.57, 2.34, 17.2], [-3.13, 3.26, 18.13], [-1.57, 0.92, 18.62], [-3.13, 0.0, 19.55], [-1.57, 3.74, 20.45], [-3.13, 1.38, 21.02], [-1.57, 2.36, 21.91], [-3.14, 3.36, 22.75], [-1.57, 1.09, 23.47], [-3.14, 4.68, 24.24], [-1.57, 3.89, 25.11], [-0.0, 1.72, 6.83], [-4.7, 2.31, 7.8], [-0.0, 3.37, 8.68], [-4.7, 0.97, 9.29], [-6.26, 0.01, 10.18], [-4.7, 3.75, 11.08], [-0.0, 1.41, 11.61], [-4.7, 2.34, 12.52], [0.0, 3.26, 13.44], [-4.7, 0.92, 13.94], [0.0, 0.0, 14.86], [-4.7, 3.76, 15.79], [0.0, 1.42, 16.28], [-4.7, 2.34, 17.2], [0.0, 3.26, 18.13], [-4.7, 0.92, 18.62], [0.0, 0.0, 19.55], [-4.7, 3.74, 20.44], [-0.01, 1.38, 21.02], [-4.7, 2.35, 21.88], [-6.26, 3.36, 22.75], [-4.7, 1.09, 23.44], [-6.26, 4.68, 24.24], [-4.7, 4.01, 25.22], [-4.71, 1.33, 41.13], [-1.58, 1.32, 40.87], [-3.2, 3.67, 40.3], [-6.22, 3.67, 40.3], [-3.19, 1.32, 38.53], [-6.23, 1.32, 38.53], [-4.71, 3.66, 37.77], [-1.58, 3.66, 37.77], [-4.71, 1.32, 35.98], [-1.58, 1.32, 35.98], [-3.15, 3.66, 35.18], [-0.01, 3.66, 35.17], [-3.14, 1.32, 33.48], [-0.02, 1.32, 33.48], [-4.71, 3.66, 32.67], [-1.58, 3.66, 32.67], [-4.71, 1.32, 30.81], [-1.58, 1.32, 30.89], [-3.13, 3.66, 30.15], [-0.03, 3.66, 30.15], [-3.09, 1.3, 28.33], [-0.06, 1.3, 28.33], [-4.71, 3.64, 27.76], [-1.58, 3.64, 27.68]], "largest_force_eV_per_A": 0.04}, "notes_on_the_results": {"warnings": ["The Fermi level has reached r²SCAN's own conduction band, whose carriers hold it back, so the barriers are less sure. The edges are read just behind the relaxed atoms."]}, "run_times": ["structure search with the learned potential PET-MAD and D3 (72 atoms): 255 s on 16 vCPUs (AMD EPYC).", "r²SCAN+rVV10 potentials and edges of a bulk crystal in our DFT code (6 atoms): 5 s on 16 vCPUs (AMD EPYC).", "HSE06 band edges of a bulk crystal in our DFT code (6 atoms): 7 s on 16 vCPUs (AMD EPYC).", "r²SCAN+rVV10 relaxation of a slab in our DFT code, 3 runs (24 to 72 atoms): 50 to 401 s each on 16 vCPUs (AMD EPYC, Intel Xeon).", "r²SCAN+rVV10 single point of a slab in our DFT code, 3 runs (24 to 72 atoms): 53 to 182 s each on 16 vCPUs (AMD EPYC, Intel Xeon)."]}